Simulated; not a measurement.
{"property": "local vibrational modes of a defect", "host": "Hf₀.₅Zr₀.₅O₂ in hafnia's polar orthorhombic form, with Hf and Zr in alternate (001) planes", "formula": "HfZrO4", "defect": "C on a site of O paired with Si on a site of Hf", "symbol": "C_O–Si_Hf", "charge": "-2", "space_group_of_the_host": "Pc", "series": ["Local modes of C on a site of O paired with another defect, in Hf₀.₅Zr₀.₅O₂ in hafnia's polar orthorhombic form, with Hf and Zr in alternate (001) planes", "Local modes of C_O–Si_Hf in Hf₀.₅Zr₀.₅O₂ in hafnia's polar orthorhombic form, with Hf and Zr in alternate (001) planes, by charge", "Local modes of C_O–Si_Hf(-2) across hosts"], "method": "Every value is calculated by DFT, and not measured, in the plane-wave PAW program VASP 6.6.1, and is in the meta-GGA r²SCAN unless it's under another method's name. The cell has 96 sites, on the lattice of r²SCAN in our DFT code, with one mean-value k-point, a cutoff of 500 eV and the PAW files C_GW_new, Hf_sv_GW, O_GW_new, Si and Zr_sv_GW. Its charge has a uniform background, and its forces no correction for that. Each run began with a rough one in PBEsol, from neutral atoms, whose mismatch in charge can set off a BRMIX warning there. The form and spin that it starts from were the lowest at this charge in HSE06, in a search of many sites, shapes and spins in our DFT code, on an earlier build, in which this charge is stable for some Fermi levels. That leaves out states whose carrier spreads into the host's bands. Such a search misses a lower form in about 4% of cases. r²SCAN relaxed that start, and moved each light atom (Si#1 and C#2) by ±0.02 Å along three axes. The other force constants began as the perfect supercell's in r²SCAN, with guessed springs for new bonds. Those that a local mode needs were then calculated, by further moves along it, until at least 95% of it lay along calculated moves. That analysis is by our own code. To compare methods, the screened hybrid HSE06 and the GGAs PBEsol and RPBE were each set to relax the defect in that cell, and to move it there along the highest of those modes, up to three (only the highest of a degenerate set), allowing for a small change in their shape. All keep that one lattice. Each method's own would change its values. There is no dispersion term, spin–orbit coupling, temperature or zero-point expansion of the lattice.", "lab_check": "For modes of heavier atoms, r²SCAN passed a check against 45 measured lines in semiconductors, with none in an oxide. It found no mode for one. Its harmonic values of the rest were 2.0% off on average and 9% at worst, and its changes between defects in one host were 8% off, with the right sign in 269 of the 270 that were over 3%. HSE06 was about 2% off, and PBEsol and RPBE 3 to 4% too low. Over both H and heavier atoms, 45 isotope shifts were 4.6% off. Most of the measured lines were read in abstracts, reviews and tables, and no mode in a gap of the host's bands was among them.", "known_error": "In 95 defects in oxides, nitrides and other crystals with wide gaps, a cell of about twice this size changed local modes by 0.5% on average and 2.6% at most, but for one that relaxed otherwise. A 2×2×2 k-mesh changed those of about 120 defects by 0.2% on average and 3% at most. Harder PAW files at 950 eV changed 115 defects' modes by 0.5% on average and 7% at most. Moving every atom changed three defects' by at most 0.2%. A mode near a band's edge can count as local in one cell and not in another, and one can be missed if it's weakly localised, above all in a gap, or if it lies mostly on a displaced neighbour. Under 1,000 cm⁻¹ HSE06's values, which come from its forces, are now and then rough. ", "definitions": "A local mode here lies outside the perfect crystal's phonon bands (over 1% above their top, or in a gap and 2.5% clear of them), and has at least 30% of its kinetic energy on the light atoms and their neighbours. The defect's other atoms may have modes of their own, which are given apart, and only where they were calculated and lie over 2% above the bands. The point group is that of the atoms within about 3 Å of the defect, to 0.05 Å. Modes that it makes degenerate are given as one, at their mean, since the cell's shape and its k-points can split them, and can lower the point group too. Wavenumbers are harmonic unless they're called anharmonic, and are for each element's commonest isotope. Whether a mode shows in infrared absorption or Raman scattering isn't calculated. A light atom's force constants and own wavenumbers are with every other atom held, along its three principal axes, and aren't lines of a spectrum. Its quartiles are those of the wavenumbers among which its kinetic energy along that axis is shared once all atoms move. Inside the host's bands these are rough, since they rest mostly on the perfect crystal's force constants, and are no sharp lines. A small v is a vacancy.", "notes": ["In the search r²SCAN preferred a somewhat different structure, so in r²SCAN this one may be metastable."], "structure_in_r²SCAN": {"shape": "One Si lies 0.67 Å from a 7-fold site of Hf, with 3 O at 1.68 to 1.70 Å and 1 C at 1.82 Å. One C lies 0.43 Å from a 4-fold site of O, with 1 Si at 1.82 Å, 2 Zr at 2.16 to 2.25 Å, 1 Hf at 2.29 Å and 4 O at 2.51 to 2.80 Å. Those two atoms are 1.82 Å apart.", "point_group": "C1", "atoms_Å": {"Si#1": "0.000 0.000 0.000", "C#2": "0.487 1.535 -0.841", "O#3": "-1.219 -1.021 -0.532", "O#4": "1.302 -0.837 -0.690", "O#5": "0.169 -0.450 1.634", "Zr#6": "-0.691 2.743 -2.193", "Zr#7": "1.836 0.535 -2.342", "Hf#8": "2.133 2.744 0.186", "O#9": "0.980 2.065 1.751"}, "largest_force_left_eV/Å": 0.004}, "electrons_in_r²SCAN": {"net_spin_μB": 0, "least_gap_within_one_spin_at_the_k_point_eV": 2.74, "energies_of_other_net_spins_above_it_unrelaxed_eV": {"2 μB": 2.71}}, "top_of_the_host's_phonon_bands_in_r²SCAN": "784 cm⁻¹, from the force constants of a perfect cell of 144 sites. Those lack the long-range field of the longest longitudinal optical waves, which may lie higher, or in a gap. Without that field a gap among the optical bands can also close, and a mode in it then isn't listed.", "local_modes": [{"r²SCAN_wavenumber_cm⁻¹": 903, "degeneracy": 1, "lies": "15% above the host's phonon bands", "shares_of_its_kinetic_energy": {"C#2": 0.66, "O#4": 0.17, "Si#1": 0.13}, "moves_for_a_longest_of_1": {"Si#1": "-0.15 -0.20 0.15", "C#2": "0.00 0.89 -0.46", "O#3": "0.04 0.03 0.01", "O#4": "0.27 -0.34 0.00"}, "changes_of_bonds_with_those_moves": {"Si#1–O#3": -0.24, "Si#1–O#4": 0.45, "Si#1–O#5": -0.2, "Si#1–C#2": 1.24, "C#2–Zr#6": -0.81, "C#2–Hf#8": -0.27, "C#2–O#4": 1.28, "C#2–O#9": 0.27}, "isotopes_in_r²SCAN": [{"change": "³⁰Si in place of ²⁸Si at Si#1", "wavenumber_cm⁻¹": 899, "shift_cm⁻¹": -3.6}, {"change": "¹³C in place of ¹²C at C#2", "wavenumber_cm⁻¹": 880, "shift_cm⁻¹": -22.1}, {"change": "¹⁸O in place of ¹⁶O at O#4", "wavenumber_cm⁻¹": 896, "shift_cm⁻¹": -6.2}], "by_method_cm⁻¹": {"r²SCAN": 903, "HSE06": 908, "PBEsol": 878, "RPBE": 891}, "methods'_range_as_%_of_their_mean": 3.4}, {"r²SCAN_wavenumber_cm⁻¹": 841, "degeneracy": 1, "lies": "7% above the host's phonon bands", "shares_of_its_kinetic_energy": {"O#3": 0.32, "O#4": 0.3, "Si#1": 0.17}, "moves_for_a_longest_of_1": {"Si#1": "0.16 0.53 0.08", "C#2": "-0.17 -0.10 0.12", "O#3": "-0.78 -0.57 -0.25", "O#4": "0.68 -0.71 0.01", "O#5": "0.00 -0.12 0.20", "O#9": "-0.02 -0.01 0.07"}, "changes_of_bonds_with_those_moves": {"Si#1–O#3": 1.46, "Si#1–O#4": 1.04, "Si#1–O#5": 0.27, "Si#1–C#2": -0.64, "C#2–Zr#7": 0.11, "C#2–Hf#8": 0.11, "C#2–O#4": 0.84}, "isotopes_in_r²SCAN": [{"change": "³⁰Si in place of ²⁸Si at Si#1", "wavenumber_cm⁻¹": 836, "shift_cm⁻¹": -4.9}], "by_method_cm⁻¹": {"r²SCAN": 841, "HSE06": 847, "PBEsol": 810, "RPBE": 821}, "methods'_range_as_%_of_their_mean": 4.4}, {"r²SCAN_wavenumber_cm⁻¹": 798, "degeneracy": 1, "lies": "2% above the host's phonon bands, but so near them that the longest longitudinal optical waves, which the cell lacks, may reach it", "shares_of_its_kinetic_energy": {"O#3": 0.26, "O#4": 0.2, "Si#1": 0.19, "C#2": 0.1}, "moves_for_a_longest_of_1": {"Si#1": "0.60 -0.09 0.23", "C#2": "-0.09 0.52 -0.49", "O#3": "-0.79 -0.53 -0.30", "O#4": "-0.57 0.65 -0.07", "O#5": "-0.07 0.05 -0.09", "O#9": "-0.04 0.08 0.02"}, "changes_of_bonds_with_those_moves": {"Si#1–O#3": 1.45, "Si#1–O#4": -1.14, "Si#1–O#5": -0.41, "Si#1–C#2": 0.66, "C#2–Zr#6": -0.66, "C#2–O#4": -0.26, "C#2–O#9": 0.41}, "isotopes_in_r²SCAN": [{"change": "³⁰Si in place of ²⁸Si at Si#1", "wavenumber_cm⁻¹": 793, "shift_cm⁻¹": -4.9}, {"change": "¹³C in place of ¹²C at C#2", "wavenumber_cm⁻¹": 795, "shift_cm⁻¹": -3.7}], "by_method_cm⁻¹": {"r²SCAN": 798, "HSE06": 804, "PBEsol": 769, "RPBE": 778}, "methods'_range_as_%_of_their_mean": 4.5}], "light_atoms_in_r²SCAN": [{"atom": "Si#1", "neighbours_Å": {"O#3": 1.677, "O#4": 1.695, "O#5": 1.704, "C#2": 1.817}, "principal_axes": [{"axis": "-0.59 -0.76 0.29", "force_constant_eV/Å²": 35.9, "own_wavenumber_cm⁻¹": 590, "quartiles_cm⁻¹": [340, 490, 800]}, {"axis": "0.39 0.05 0.92", "force_constant_eV/Å²": 30.8, "own_wavenumber_cm⁻¹": 547, "quartiles_cm⁻¹": [350, 460, 730]}, {"axis": "0.71 -0.65 -0.27", "force_constant_eV/Å²": 25.2, "own_wavenumber_cm⁻¹": 495, "quartiles_cm⁻¹": [290, 420, 610]}]}, {"atom": "C#2", "neighbours_Å": {"Si#1": 1.817, "Zr#6": 2.162, "Zr#7": 2.252, "Hf#8": 2.286, "O#4": 2.513, "O#9": 2.692}, "principal_axes": [{"axis": "0.00 -0.87 0.50", "force_constant_eV/Å²": 29.3, "own_wavenumber_cm⁻¹": 814, "quartiles_cm⁻¹": [800, 900, 900]}, {"axis": "0.99 0.08 0.12", "force_constant_eV/Å²": 15.9, "own_wavenumber_cm⁻¹": 601, "quartiles_cm⁻¹": [500, 610, 700]}, {"axis": "-0.15 0.49 0.86", "force_constant_eV/Å²": 14.4, "own_wavenumber_cm⁻¹": 571, "quartiles_cm⁻¹": [480, 600, 630]}]}], "bonds_by_method_Å": {"mean from Si#1 to O#3, O#4 and O#5": {"r²SCAN": 1.692, "HSE06": 1.689, "PBEsol": 1.706, "RPBE": 1.707}, "C#2–Si#1": {"r²SCAN": 1.817, "HSE06": 1.815, "PBEsol": 1.824, "RPBE": 1.824}}, "host_crystal": {"primitive_cell_Å": ["0.0000 5.0511 0.0000", "-0.0077 0.0000 5.0781", "5.2654 0.0000 -0.0080"], "supercell_matrices": {"96 sites": [[0, 0, 2], [1, 2, 0], [-2, 0, 1]]}}, "run_times": ["r²SCAN relaxation, force constants and local modes, in VASP, in the small cell (96 atoms): 4,041 s on 16 vCPUs (AMD EPYC).", "HSE06 relaxation and displacements, in VASP, in the small cell (96 atoms): 7,150 s on 32 vCPUs (AMD EPYC).", "PBEsol relaxation and displacements, in VASP, in the small cell (96 atoms): 1,605 s on 16 vCPUs (AMD EPYC).", "RPBE relaxation and displacements, in VASP, in the small cell (96 atoms): 2,263 s on 16 vCPUs (Intel Xeon).", "r²SCAN single point at another spin, in VASP, in the small cell (96 atoms): 408 s on 16 vCPUs (Intel Xeon)."]}